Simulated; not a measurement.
{"formula": "Ra3(AsO4)2", "space_group": "R-3m", "property": "orbital make-up of the electronic states", "method": {"name": "r²SCAN, with Löwdin's projections of the states", "program": "our DFT code", "known_error": "In our tests on 61 crystals, our DFT code and VASP agreed within 0.05 eV on a centre and 1 point on a share nine times in ten, but another choice of orbitals often changes a share by 10 to 60% of itself, and typically moves a centre by 0.1 eV, or by 0.3 for an early metal's d and 0.7 for a metal's p."}, "notes": ["Our DFT code projects the states on free atoms' orbitals, made orthogonal by Löwdin's method, and our own script averages over energy, so counts and shares are approximate.", "A shell's centre is the mean energy of the middle 80% of its filled states, over all its element's atoms, and its marks are the means around their 10% and 90% points. Its count includes its share of the bonds, so a formally empty shell has one too.", "What a shell has below the lowest energy that is counted, as in the 2s bands of N, O and F, is left out, so its count can be short.", "Energies are from the valence-band top, and states are counted down to −12 eV, or −17 for As 4s. A shell may have gaps between its marks, so its centre is a mean and needn't be a level. Weight in a distant band can pull a mark far out, and the centre too.", "The shares of the highest filled and the lowest empty state are means over any states that are degenerate with them. Those within 0.3 eV can differ, since a flatter band nearby can outweigh that state.", "The empty d shell of Ra is projected on for the shares, and not for the counts.", "The d shell of Ra is wide enough to take in part of the neighbours' states, so its weight in the filled states can be too high.", "The values leave out spin–orbit coupling.", "The remaining notes are on the crystal's structure and ground state.", "Nearly all the compounds of Ra from which the hull is built are copies of like elements' compounds, so a missing competing phase is likelier than usual.", "The gap in r²SCAN is typically 20 to 30% too narrow, by our tests."], "caution": "Some of these results are doubtful; see the notes after them.", "structure": {"cell": {"a": 5.901, "c": 21.883}, "sites": [["Ra", "3a", 0, 0, 0], ["Ra", "6c", 0, 0, 0.2073], ["As", "6c", 0, 0, 0.4074], ["O", "6c", 0, 0, 0.3303], ["O", "18h", 0.1565, 0.8435, 0.5662]], "relaxed_in": "r²SCAN", "starting_structure": "a guess, made by putting other elements into another crystal's structure, with its cell estimated from like compounds, by learned potentials and a fit to DFT's volumes"}, "values": {"filled_shells": {"As 4s": {"electrons_per_atom": 0.5, "centre_eV": -7.3, "lower_mark_eV": -9.1, "upper_mark_eV": -6.8}, "As 4p": {"electrons_per_atom": 1.2, "centre_eV": -3.8, "lower_mark_eV": -4.7, "upper_mark_eV": -3.0}, "O 2p": {"electrons_per_atom": 5.1, "centre_eV": -1.59, "lower_mark_eV": -5.0, "upper_mark_eV": -0.2}}, "shares_within_0.3_eV_of_the_valence_band_top_percent": {"O 2p": 95, "Ra 6d": 2, "the rest": 3}, "shares_within_0.3_eV_of_the_conduction_band_bottom_percent": {"O 2p": 15, "As 4s": 12, "Ra 6d": 1, "the rest": 71}, "shares_of_the_highest_filled_state_percent": {"O 2p": 98, "the rest": 2}, "shares_of_the_lowest_empty_state_percent": {"O 2p": 13, "As 4s": 11, "Ra 6d": 1, "the rest": 75}}, "ground_state": {"method": "r²SCAN", "program": "our DFT code", "energy_above_hull_meV_per_atom": 0, "magnetic_order": "none"}, "notes_on_the_results": {"notes": ["The rest of the states lies in shells that aren't named, such as most elements' outer s, or in no orbital, as between the atoms. At the conduction-band bottom it is so large that the named shells are a poor description. Most metals' empty p shells aren't projected on, so their neighbours' counts and shares take in part of that weight."]}, "run_times": {"this_property": ["Our DFT code, r²SCAN single point with density of states, 2 runs (13 atoms, 5×5×5 k-mesh, 11×11×11 k-mesh for the density of states): 27 to 28 s each on 16 vCPUs (Intel Xeon).", "Of these, the runs added for the analysis of the shells (methods run: r²SCAN) used 7.2 vCPU-minutes.", "Of these, the runs added for the analysis of the band edges (methods run: r²SCAN) used 7.5 vCPU-minutes.", "A calculation may also rest on runs that weren't added for it."]}}